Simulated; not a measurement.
{"formula": "Y2VRu3", "space_group": "P6_3/mmc", "property": "Bader charges", "method": {"name": "r²SCAN, with Bader's analysis of the density", "program": "our DFT code", "known_error": "In our tests on over 100 crystals, our DFT code's and VASP's mean charges of an element differed by 0.01 e in the median, and by about 0.3 e at most, in perchlorates, where our DFT code's match a calculation with all the electrons."}, "notes": ["A Bader charge is not an oxidation state: in a salt it's usually smaller, and in an alloy it also counts how the atoms share the space.", "Our own script averages the atoms' charges, and gives any maximum of the density on a bond between two like atoms of a non-metal or metalloid to those atoms.", "Electrons between the atoms, as in an electride, count as an atom's unless the density has a maximum there."], "values": {"mean_charges_e": {"Y": 1.52, "V": 0.8, "Ru": -1.28}, "mean_basin_volumes_Å3": {"Y": 14.5, "V": 11.7, "Ru": 21.6}}, "structure": {"cell": {"a": 5.624, "c": 7.687}, "sites": [["Y", "4f", "1/3", "2/3", 0.0578], ["V", "2a", 0, 0, 0], ["Ru", "6h", 0.8342, 0.6684, 0.25]], "relaxed_in": "r²SCAN", "starting_structure": "a guess, made by putting other elements into another crystal's structure, and relaxing or resizing it with learned potentials"}, "ground_state": {"method": "r²SCAN", "program": "our DFT code", "energy_above_hull_meV_per_atom": 0, "magnetic_order": "none"}, "run_times": {"this_property": ["Our DFT code, r²SCAN single point with Bader charges (12 atoms, 567 k-points): 29 s on 4 vCPUs (AMD EPYC)."]}}